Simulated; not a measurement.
{"material": "Pm-3m BaMoO₃(111) on Immm Li₂PdO₂(011)", "family": "metals on semiconductors and insulators", "design": {"substrate": "Li2PdO2", "film": "BaMoO3", "fit": 1}, "method": "One abrupt interface between two stoichiometric slabs in vacuum, at 0 K, with the film strained to the substrate. Indices are on the axes of each space group's standard setting. Each crystal was relaxed beforehand in r²SCAN+rVV10 in VASP. The learned potential PET-MAD ranked its faces and endings, and with D3 chose the arrangement, and but for magnetic metals and some other magnets set the film's thinning and inner displacements and each slab's far face, which DFT holds as they are. r²SCAN+rVV10 in our DFT code (PAW, 480 eV, dipole correction) relaxed up to 6 Å on each side of the interface, and the same atoms of each slab alone, for up to three pairs of endings. The values are those of the pair with the highest work of separation less the cost of its two cuts, which is the potential's less what the bare slabs gain in DFT. Band edges are those of the unstrained bulk crystals in HSE06, plus any spin–orbit shift from r²SCAN in VASP, lined up by the atoms' potentials in each slab's middle, and followed to the interface along any field there.", "check_against_measurements": {"summary": "The barriers were compared with published measurements on 249 pairs, whatever face was measured and with a pair's two barriers related by its measured gap, and were 0.45 eV off for electrons and 0.53 for holes (root mean square), with the largest misses on wide gaps. Their differences between two substrates under one metal beat predicting none, though for electrons only narrowly without the gaps of over 5 eV, but those between two metals on one substrate didn't: they were 0.44 eV off against 0.38, though 70% of those measured at 0.2 eV or more had the right sign. The works were compared with those of 62 pairs, mostly from liquid drops on ceramics or glass and then raised by 28% (the median by which the solid metals' calculated surface energies exceed their liquids' measured surface tensions), and were 0.76 J/m² too high on average, most of all on nitrides, SiC and diamond, and their differences were worse than predicting none (1.04 against 0.54 J/m²). The dipole is unchecked. Where two metals' barriers were calculated to differ by 0.65 eV or more, the measured difference was typically a third of that, so a ranking of metals is the calculation's, and may not hold in real contacts. The 25 electron barriers that were calculated at 0.6 eV or less, with 1.5 eV or more for holes, were 0.5 eV too low on average. About a fifth of the library was added after this comparison: most of its magnets, ordered alloys and semimetals, every crystal of over 24 atoms, and those with Pr, Nd or a noble gas. Eleven electron barriers with those metals, seven of them Cr's, were then 0.77 eV off, or 0.43 without Cr on BN, which was 2.2 eV too low. Three more were stopped unfinished.", "properties": {"electron barrier": {"bar": "missed, with an error in a change of substrate of 0.63 eV, against a bar of 0.40 and 1.31 for predicting no change", "least_change_taken_as_resolved": "0.65 eV"}, "hole barrier": {"bar": "missed, with an error in a change of substrate of 0.80 eV, against a bar of 0.40 and 1.71 for predicting no change", "least_change_taken_as_resolved": "0.8 eV"}}, "failed": {"a barrier's change between two metals on one substrate": "an error of 0.44 eV, against a bar of 0.40 and 0.38 for predicting no change", "work of separation": "an error in a change of 1.04 J/m², against a bar of 0.45 and 0.54 for predicting no change"}}, "known_limit": "Against measurements of liquid metals on crystals with a gap, this method's works of separation did worse than predicting no change. They are those of ideal, clean faces, and can be many times the measured ones, above all on diamond, SiC and nitrides. Our DFT code often warns that a k-mesh, which is shifted off Γ, lacks the crystal's symmetry. For 107 bulk crystals with that warning, the HSE06 gaps were within 0.1 eV of VASP's. Its effect on the slabs is untested.", "warnings": ["Nothing tests how far the two crystals would react in time, or whether this interface could be grown. Other faces, endings or oxygen contents can give very different values."], "caution": "Some of these results are doubtful; see the notes after them.", "substrate": {"formula": "Li2PdO2", "space_group": "Immm", "lattice_lengths_A": [2.988, 3.732, 9.159], "face": "(011)", "cells_in_the_ending": 1, "outer_planes_before_relaxing": "Li, O at 0.5 Å, Pd at 1.0 Å, O at 1.6 Å", "on_the_relaxed_bare_face": "each element's outermost atom lies at a depth of 0.0 Å for Li, 0.4 Å for O and 0.9 Å for Pd", "hse06_gap_eV": 3.25, "r2scan_rvv10_gap_without_spin_orbit_coupling_eV": 1.61, "spin_orbit_coupling_included": true, "bare_ionisation_energy_eV": 4.94, "bare_electron_affinity_eV": 1.69}, "film": {"formula": "BaMoO3", "space_group": "Pm-3m", "lattice_lengths_A": [4.03, 4.03, 4.03], "face": "(111)", "cells_in_the_ending": 1, "outer_planes_before_relaxing": "Mo, BaO₃ at 1.2 Å, Mo at 2.3 Å", "on_the_relaxed_bare_face": "each element's outermost atom lies at a depth of 0.0 Å for Mo, 0.5 Å for O and 0.8 Å for Ba", "note": "The lattice lengths are the unstrained crystal's, and the bare levels the strained film's.", "bare_work_function_eV": 3.87}, "fit": "2 cells of BaMoO₃(111) on 4 of Li₂PdO₂(011), with [10-1] along [100], in 59.1 Å² and 190 atoms; the film is strained by +4.9% and +0.2% in the plane and −1.7% along its normal", "values": {"electron_barrier_eV": 1.12, "hole_barrier_eV": 2.13, "work_of_separation_J_per_m2": 1.88, "shortest_distance_across_A": 1.85, "interface_dipole_eV": 1.06}, "standard_errors": {}, "definitions": {"electron_barrier_eV": "The substrate's conduction edge less the Fermi level.", "hole_barrier_eV": "The Fermi level less the substrate's valence edge.", "work_of_separation_J_per_m2": "The energy to part the interface into two relaxed slabs, with the film still strained.", "shortest_distance_across_A": "The shortest distance between an atom of the substrate and one of the film.", "interface_dipole_eV": "How far joining raises the film's levels against the substrate's, from where a common vacuum level puts them."}, "search": ["the learned potential PET-MAD, with D3's dispersion, relaxed 32 placings of 2 pairs of endings, and has a work of separation of 1.99 J/m² for this one", "Li₂PdO₂ ends, before relaxing and in one cell of its face, in Li, O at 0.5 Å, Pd at 1.0 Å, O at 1.6 Å", "BaMoO₃ ends, before relaxing and in one cell of its face, in Mo, BaO₃ at 1.2 Å, Mo at 2.3 Å"], "other_endings": ["in the same DFT with BaMoO₃ ending in BaO₃, Mo at 1.2 Å, BaO₃ at 2.3 Å, which ranks 0.84 J/m² behind: electron barrier 1.48 eV, hole barrier 1.76 eV, dipole −0.87 eV and work of separation 1.05 J/m², with a bare work function of 2.31 eV for BaMoO₃ and O–Li nearest across (its joined cell's furthest atom, of Li, moved 0.26 Å)"], "bonding": "shortest distance across 1.85 Å (Mo–O, the film's atom first); contacts within 1.17 times their covalent radii and 0.7 Å of both atoms' shortest: Mo–O 5.1 per nm² at 1.85–2.05 Å, Mo–Pd 5.1 per nm² at 2.52–2.69 Å, Mo–Li 3.4 per nm² at 2.55–3.25 Å", "structure": {"cell_A": [[-5.977, 0.0, 0.0], [0.0, -9.89, 0.0], [0.0, 0.0, 48.0]], "symbols": "Li O Pd O Li Li O Pd O Li Li O Pd O Li Li O Pd O Li Li O Pd O Li Li O Pd O Li Li O Pd O Li Li O Pd O Li Li O Pd O Li Li O Pd O Li Li O Pd O Li Li O Pd O Li Li O Pd O Li Li O Pd O Li Li O Pd O Li Li O Pd O Li Li O Pd O Li Li O Pd O Li Li O Pd O Li Li O Pd O Li Li O Pd O Li Li O Pd O Li Li O Pd O Li Li O Pd O Li Li O Pd O Li Li O Pd O Li Li O Pd O Li Li O Pd O Li Ba O O O Mo Ba O O O Mo Ba O O O Mo Ba O O O Mo Ba O O O Mo Ba O O O Mo Ba O O O Mo Ba O O O Mo Ba O O O Mo Ba O O O Mo", "substrate_atoms": 140, "positions_from_the_learned_potential_A": [[-2.98, -3.78, 6.9], [-1.49, -2.69, 7.33], [-2.98, -1.39, 7.81], [-1.49, -0.09, 8.31], [-1.49, -3.81, 8.88], [-1.49, -0.44, 10.21], [-1.49, -4.13, 10.75], [-2.99, -2.85, 11.25], [-1.49, -1.56, 11.76], [-2.99, -0.31, 12.28], [-1.49, -1.86, 13.66], [-2.99, -0.6, 14.17], [-2.99, -4.26, 14.7], [-1.49, -2.97, 15.22], [-2.99, -1.71, 15.73], [-1.49, -3.26, 17.12], [-2.99, -2.0, 17.63], [-1.49, -0.72, 18.15], [-1.49, -4.38, 18.68], [-2.99, -3.12, 19.19], [-1.49, -4.67, 20.57], [-2.99, -3.41, 21.08], [-1.49, -2.13, 21.61], [-2.99, -0.84, 22.13], [-2.99, -4.53, 22.64], [-2.99, -1.14, 24.03], [-2.99, -4.82, 24.54], [-1.49, -3.55, 25.09], [-2.99, -2.26, 25.58], [-1.51, -1.01, 26.05], [-2.99, -2.65, 27.42], [-1.56, -1.18, 27.92], [-4.54, -4.9, 28.88], [-2.99, -3.59, 29.2], [-1.73, -2.25, 29.5], [-1.49, -8.73, 6.9], [-5.97, -7.64, 7.33], [-1.49, -6.33, 7.81], [-5.97, -5.04, 8.31], [-5.97, -8.75, 8.88], [-5.97, -5.39, 10.21], [-5.98, -9.08, 10.75], [-1.49, -7.79, 11.25], [-5.98, -6.51, 11.76], [-1.49, -5.25, 12.28], [-5.98, -6.8, 13.66], [-1.49, -5.54, 14.17], [-1.49, -9.2, 14.7], [-5.98, -7.92, 15.22], [-1.49, -6.66, 15.73], [-5.98, -8.21, 17.12], [-1.49, -6.95, 17.63], [-5.98, -5.67, 18.15], [-5.98, -9.33, 18.68], [-1.49, -8.07, 19.19], [-5.98, -9.62, 20.57], [-1.49, -8.36, 21.08], [-5.98, -7.07, 21.61], [-1.49, -5.79, 22.13], [-1.49, -9.48, 22.64], [-1.49, -6.08, 24.03], [-1.49, -9.77, 24.54], [-0.0, -8.49, 25.08], [-1.47, -7.19, 25.58], [-5.98, -5.88, 26.14], [-1.46, -7.3, 27.46], [-0.01, -6.27, 28.27], [-2.99, -9.85, 28.54], [-1.68, -8.53, 29.49], [-5.97, -7.3, 29.85], [-5.97, -3.78, 6.9], [-4.48, -2.69, 7.33], [-5.97, -1.39, 7.81], [-4.48, -0.09, 8.31], [-4.48, -3.81, 8.88], [-4.48, -0.44, 10.21], [-4.48, -4.13, 10.75], [-5.98, -2.85, 11.25], [-4.48, -1.56, 11.76], [-0.0, -0.31, 12.28], [-4.48, -1.86, 13.66], [-0.0, -0.6, 14.17], [-5.98, -4.26, 14.7], [-4.48, -2.97, 15.22], [-0.0, -1.71, 15.73], [-4.48, -3.26, 17.12], [-0.0, -2.0, 17.63], [-4.48, -0.72, 18.15], [-4.48, -4.38, 18.68], [-0.0, -3.12, 19.19], [-4.48, -4.67, 20.57], [-0.0, -3.41, 21.08], [-4.48, -2.13, 21.61], [-5.98, -0.84, 22.13], [-0.0, -4.53, 22.64], [-5.98, -1.14, 24.03], [-0.0, -4.82, 24.54], [-4.49, -3.55, 25.09], [-0.0, -2.25, 25.63], [-4.47, -1.01, 26.04], [-5.98, -2.38, 27.54], [-4.43, -1.18, 27.92], [-1.46, -4.89, 28.88], [-0.0, -2.28, 30.11], [-4.25, -2.25, 29.51], [-4.47, -8.73, 6.9], [-2.98, -7.64, 7.33], [-4.48, -6.33, 7.81], [-2.99, -5.04, 8.31], [-2.98, -8.75, 8.88], [-2.98, -5.39, 10.21], [-2.99, -9.08, 10.75], [-4.48, -7.79, 11.25], [-2.99, -6.51, 11.76], [-4.48, -5.25, 12.28], [-2.99, -6.8, 13.66], [-4.48, -5.54, 14.17], [-4.48, -9.2, 14.7], [-2.99, -7.92, 15.22], [-4.48, -6.66, 15.73], [-2.99, -8.21, 17.12], [-4.48, -6.95, 17.63], [-2.99, -5.67, 18.15], [-2.99, -9.33, 18.68], [-4.48, -8.07, 19.19], [-2.99, -9.62, 20.57], [-4.48, -8.36, 21.08], [-2.99, -7.07, 21.61], [-4.48, -5.79, 22.13], [-4.48, -9.48, 22.64], [-4.48, -6.08, 24.03], [-4.48, -9.77, 24.54], [-2.99, -8.49, 25.1], [-4.51, -7.2, 25.58], [-2.99, -5.97, 26.0], [-4.52, -7.3, 27.46], [-3.0, -6.16, 27.76], [-0.0, -9.75, 28.62], [-4.29, -8.52, 29.49], [-2.98, -7.1, 29.17], [-2.99, -8.85, 41.1], [-4.36, -1.5, 41.02], [-5.97, -8.81, 40.99], [-1.62, -1.5, 41.01], [-0.0, -7.23, 40.16], [-5.98, -0.66, 38.94], [-4.43, -8.09, 38.83], [-2.99, -0.65, 38.81], [-1.54, -8.09, 38.83], [-2.99, -8.9, 37.67], [-5.97, -7.25, 36.57], [-1.49, -9.73, 36.57], [-2.99, -7.26, 36.56], [-4.48, -9.73, 36.57], [-5.98, -0.65, 35.43], [-2.99, -8.91, 34.34], [-4.49, -1.47, 34.26], [-5.97, -8.9, 34.33], [-1.48, -1.46, 34.26], [-0.0, -7.26, 33.11], [-0.0, -0.65, 32.05], [-4.46, -8.13, 32.09], [-2.99, -0.68, 31.93], [-1.52, -8.14, 32.09], [-2.99, -8.87, 31.01], [-0.0, -3.9, 41.1], [-1.37, -6.44, 41.02], [-2.98, -3.87, 40.99], [-4.61, -6.44, 41.01], [-2.99, -2.28, 40.16], [-2.99, -5.6, 38.94], [-1.44, -3.15, 38.83], [-0.0, -5.6, 38.81], [-4.53, -3.15, 38.83], [-5.98, -3.96, 37.67], [-2.99, -2.31, 36.57], [-4.48, -4.78, 36.57], [-5.97, -2.31, 36.56], [-1.49, -4.78, 36.57], [-2.99, -5.6, 35.42], [-0.0, -3.96, 34.27], [-1.5, -6.4, 34.26], [-2.98, -3.94, 34.29], [-4.48, -6.4, 34.26], [-2.99, -2.33, 33.08], [-2.99, -5.49, 31.95], [-1.52, -3.22, 32.07], [-0.0, -5.65, 31.87], [-4.45, -3.22, 32.07], [-5.98, -3.99, 30.83]], "relaxed_positions_A": [[-2.98, -3.78, 6.9], [-1.49, -2.69, 7.33], [-2.98, -1.39, 7.81], [-1.49, -0.09, 8.31], [-1.49, -3.81, 8.88], [-1.49, -0.44, 10.21], [-1.49, -4.13, 10.75], [-2.99, -2.85, 11.25], [-1.49, -1.56, 11.76], [-2.99, -0.31, 12.28], [-1.49, -1.86, 13.66], [-2.99, -0.6, 14.17], [-2.99, -4.26, 14.7], [-1.49, -2.97, 15.22], [-2.99, -1.71, 15.73], [-1.49, -3.26, 17.12], [-2.99, -2.0, 17.63], [-1.49, -0.72, 18.15], [-1.49, -4.38, 18.68], [-2.99, -3.12, 19.19], [-1.49, -4.67, 20.57], [-2.99, -3.41, 21.08], [-1.49, -2.13, 21.61], [-2.99, -0.84, 22.13], [-2.99, -4.53, 22.64], [-2.99, -1.14, 24.03], [-2.99, -4.82, 24.54], [-1.49, -3.54, 25.07], [-2.99, -2.27, 25.57], [-1.5, -1.0, 26.07], [-2.99, -2.63, 27.45], [-1.58, -1.23, 27.94], [-4.48, -4.93, 28.94], [-2.99, -3.57, 29.23], [-1.75, -2.24, 29.55], [-1.49, -8.73, 6.9], [-5.97, -7.64, 7.33], [-1.49, -6.33, 7.81], [-5.97, -5.04, 8.31], [-5.97, -8.75, 8.88], [-5.97, -5.39, 10.21], [-5.98, -9.08, 10.75], [-1.49, -7.79, 11.25], [-5.98, -6.51, 11.76], [-1.49, -5.25, 12.28], [-5.98, -6.8, 13.66], [-1.49, -5.54, 14.17], [-1.49, -9.2, 14.7], [-5.98, -7.92, 15.22], [-1.49, -6.66, 15.73], [-5.98, -8.21, 17.12], [-1.49, -6.95, 17.63], [-5.98, -5.67, 18.15], [-5.98, -9.33, 18.68], [-1.49, -8.07, 19.19], [-5.98, -9.62, 20.57], [-1.49, -8.36, 21.08], [-5.98, -7.07, 21.61], [-1.49, -5.79, 22.13], [-1.49, -9.48, 22.64], [-1.49, -6.08, 24.03], [-1.49, -9.77, 24.54], [-0.0, -8.48, 25.05], [-1.47, -7.2, 25.58], [-5.98, -5.86, 26.19], [-1.45, -7.33, 27.49], [-0.0, -6.27, 28.33], [-2.99, -9.87, 28.57], [-1.7, -8.54, 29.5], [-5.98, -7.34, 29.89], [-5.97, -3.78, 6.9], [-4.48, -2.69, 7.33], [-5.97, -1.39, 7.81], [-4.48, -0.09, 8.31], [-4.48, -3.81, 8.88], [-4.48, -0.44, 10.21], [-4.48, -4.13, 10.75], [-5.98, -2.85, 11.25], [-4.48, -1.56, 11.76], [0.0, -0.31, 12.28], [-4.48, -1.86, 13.66], [0.0, -0.6, 14.17], [-5.98, -4.26, 14.7], [-4.48, -2.97, 15.22], [0.0, -1.71, 15.73], [-4.48, -3.26, 17.12], [0.0, -2.0, 17.63], [-4.48, -0.72, 18.15], [-4.48, -4.38, 18.68], [0.0, -3.12, 19.19], [-4.48, -4.67, 20.57], [0.0, -3.41, 21.08], [-4.48, -2.13, 21.61], [-5.98, -0.84, 22.13], [0.0, -4.53, 22.64], [-5.98, -1.14, 24.03], [0.0, -4.82, 24.54], [-4.49, -3.54, 25.07], [0.0, -2.27, 25.64], [-4.48, -1.0, 26.07], [-5.98, -2.38, 27.62], [-4.39, -1.23, 27.94], [-1.5, -4.93, 28.94], [-0.0, -2.32, 30.09], [-4.22, -2.24, 29.55], [-4.47, -8.73, 6.9], [-2.98, -7.64, 7.33], [-4.48, -6.33, 7.81], [-2.99, -5.04, 8.31], [-2.98, -8.75, 8.88], [-2.98, -5.39, 10.21], [-2.99, -9.08, 10.75], [-4.48, -7.79, 11.25], [-2.99, -6.51, 11.76], [-4.48, -5.25, 12.28], [-2.99, -6.8, 13.66], [-4.48, -5.54, 14.17], [-4.48, -9.2, 14.7], [-2.99, -7.92, 15.22], [-4.48, -6.66, 15.73], [-2.99, -8.21, 17.12], [-4.48, -6.95, 17.63], [-2.99, -5.67, 18.15], [-2.99, -9.33, 18.68], [-4.48, -8.07, 19.19], [-2.99, -9.62, 20.57], [-4.48, -8.36, 21.08], [-2.99, -7.07, 21.61], [-4.48, -5.79, 22.13], [-4.48, -9.48, 22.64], [-4.48, -6.08, 24.03], [-4.48, -9.77, 24.54], [-2.99, -8.48, 25.09], [-4.51, -7.2, 25.58], [-2.99, -5.97, 26.0], [-4.53, -7.33, 27.49], [-2.99, -6.21, 27.74], [-0.0, -9.76, 28.64], [-4.28, -8.54, 29.5], [-2.99, -7.12, 29.18], [-2.99, -8.81, 41.11], [-4.36, -1.46, 41.03], [-5.98, -8.78, 41.0], [-1.62, -1.46, 41.03], [-0.01, -7.19, 40.17], [-5.98, -0.62, 38.95], [-4.44, -8.06, 38.84], [-2.99, -0.62, 38.83], [-1.54, -8.06, 38.84], [-2.99, -8.87, 37.68], [-5.98, -7.22, 36.58], [-1.49, -9.69, 36.58], [-2.99, -7.22, 36.58], [-4.49, -9.69, 36.58], [-5.98, -0.63, 35.46], [-2.99, -8.88, 34.35], [-4.5, -1.44, 34.29], [-5.98, -8.87, 34.34], [-1.48, -1.44, 34.29], [-0.0, -7.25, 33.13], [-0.0, -0.66, 32.05], [-4.47, -8.11, 32.11], [-2.99, -0.67, 32.0], [-1.5, -8.11, 32.11], [-2.99, -8.85, 31.05], [-0.0, -3.87, 41.11], [-1.37, -6.41, 41.03], [-2.99, -3.83, 41.0], [-4.61, -6.41, 41.03], [-2.99, -2.25, 40.17], [-2.99, -5.57, 38.95], [-1.45, -3.11, 38.84], [-0.0, -5.56, 38.83], [-4.53, -3.11, 38.84], [-5.98, -3.92, 37.68], [-2.99, -2.28, 36.58], [-4.48, -4.75, 36.58], [-5.98, -2.28, 36.58], [-1.5, -4.75, 36.58], [-2.99, -5.57, 35.46], [0.0, -3.93, 34.27], [-1.5, -6.38, 34.28], [-2.99, -3.9, 34.31], [-4.48, -6.38, 34.28], [-2.99, -2.33, 33.09], [-2.99, -5.49, 32.01], [-1.55, -3.19, 32.09], [0.0, -5.65, 31.87], [-4.43, -3.19, 32.09], [-5.98, -4.04, 30.76]], "largest_force_eV_per_A": 0.015}, "notes_on_the_results": {"warnings": ["The joined cell has rearranged, moving an atom of O in Li₂PdO₂ by 1.7 Å, and another search could end elsewhere."]}, "run_times": ["structure search with the learned potential PET-MAD and D3 (190 atoms): 447 s on 16 vCPUs (AMD EPYC).", "r²SCAN+rVV10 potentials and edges of a bulk crystal in our DFT code (5 atoms): 11 s on 16 vCPUs (Intel Xeon).", "HSE06 band edges of a bulk crystal in our DFT code (5 atoms): 6 s on 16 vCPUs (AMD EPYC).", "r²SCAN+rVV10 relaxation of a slab in our DFT code, 5 runs (50 to 190 atoms): 66 to 833 s each on 16 vCPUs (AMD EPYC).", "r²SCAN+rVV10 single point of a slab in our DFT code, 5 runs (50 to 190 atoms): 37 to 497 s each on 16 vCPUs (AMD EPYC)."]}